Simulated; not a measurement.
{"material": "I4₁/a SrMoO₄(112) on R-3m BaGeF₆(10-10)", "family": "junctions of semiconductors and insulators", "design": {"substrate": "BaGeF6", "film": "SrMoO4", "fit": 1}, "method": "One abrupt interface between two stoichiometric slabs in vacuum, at 0 K, with the film strained to the substrate. Indices are on the axes of each space group's standard setting. Each crystal was relaxed beforehand in r²SCAN+rVV10 in VASP. The learned potential PET-MAD ranked its faces and endings, and with D3 chose the arrangement, and but for magnetic metals and some other magnets set the film's thinning and inner displacements and each slab's far face, which DFT holds as they are. r²SCAN+rVV10 in our DFT code (PAW, 480 eV, dipole correction) relaxed up to 6 Å on each side of the interface, and the same atoms of each slab alone, for up to three pairs of endings. The values are those of the pair with the highest work of separation less the cost of its two cuts, which is the potential's less what the bare slabs gain in DFT. Band edges are those of the unstrained bulk crystals in HSE06, plus any spin–orbit shift from r²SCAN in VASP, lined up by the atoms' potentials in each slab's middle, and followed to the interface along any field there.", "check_against_measurements": {"summary": "The valence offsets were compared with published measurements on 103 pairs, whatever face was measured, and the conduction offsets on 40, many of them derived from measured gaps. They were 0.91 and 0.93 eV off (root mean square). Half of the valence offsets were within 0.38 eV, but 19 missed by over 1 eV, and the worst by 3.9 eV. Sorted afterwards, those with a face that is said to be made neutral by a partly filled plane, or with a warning of a field, did no better than predicting no change, and those with a gap of over 6 eV were about 1.2 eV off. The work and the dipole are unchecked. About a fifth of the library was added after this comparison: most of its magnets, ordered alloys and semimetals, every crystal of over 24 atoms, and those with Pr, Nd or a noble gas.", "properties": {"valence offset": {"bar": "missed, with a mean error in a change of 0.92 eV, against a bar of 0.35 and 1.76 for predicting no change", "least_change_taken_as_resolved": "0.95 eV"}, "conduction offset": {"bar": "missed, with a mean error in a change of 0.70 eV, against a bar of 0.35 and 1.42 for predicting no change", "least_change_taken_as_resolved": "0.95 eV"}}}, "known_limit": "Our DFT code often warns that a k-mesh, which is shifted off Γ, lacks the crystal's symmetry. For 107 bulk crystals with that warning, the HSE06 gaps were within 0.1 eV of VASP's. Its effect on the slabs is untested.", "warnings": ["Nothing tests how far the two crystals would react in time, or whether this interface could be grown. Other faces, endings or oxygen contents can give very different values."], "caution": "Some of these results are doubtful; see the notes after them.", "substrate": {"formula": "BaGeF6", "space_group": "R-3m", "lattice_lengths_A": [7.271, 7.271, 7.058], "face": "(10-10)", "cells_in_the_ending": 1, "outer_planes_before_relaxing": "F, F₂ at 0.7 Å, BaGe at 1.4 Å, F₃ at 2.1 Å (the cut goes through a plane of F₃, and leaves it partly filled, with F)", "on_the_relaxed_bare_face": "each element's outermost atom lies at a depth of 0.0 Å for F, 1.3 Å for Ge and 1.5 Å for Ba", "hse06_gap_eV": 8.56, "r2scan_rvv10_gap_without_spin_orbit_coupling_eV": 7.0, "spin_orbit_coupling_included": true, "bare_ionisation_energy_eV": 10.75, "bare_electron_affinity_eV": 2.2}, "film": {"formula": "SrMoO4", "space_group": "I4_1/a", "lattice_lengths_A": [5.392, 5.392, 11.893], "face": "(112)", "cells_in_the_ending": 1, "outer_planes_before_relaxing": "O, O₂ at 1.0 Å, Sr₂Mo₂O at 1.7 Å, O at 2.0 Å (the cut goes through a plane of O₂, and leaves it partly filled, with O)", "on_the_relaxed_bare_face": "each element's outermost atom lies at a depth of 0.0 Å for O, 1.6 Å for Mo and 1.8 Å for Sr", "note": "The lattice lengths are the unstrained crystal's, and the bare levels the strained film's.", "hse06_gap_eV": 5.18, "r2scan_rvv10_gap_without_spin_orbit_coupling_eV": 4.1, "spin_orbit_coupling_included": true, "bare_ionisation_energy_eV": 8.42, "bare_electron_affinity_eV": 3.24}, "fit": "1 cell of SrMoO₄(112) on 1 of BaGeF₆(10-10), with [11-1] along [0001], in 51.3 Å² and 144 atoms; the film is strained by −0.1% and −4.7% in the plane and +2.1% along its normal", "values": {"valence_offset_eV": 2.62, "conduction_offset_eV": -0.76, "work_of_separation_J_per_m2": 0.52, "shortest_distance_across_A": 2.52, "interface_dipole_eV": 0.29, "alignment": "straddling (type I), with the lower conduction edge in SrMoO₄ and the higher valence edge in SrMoO₄"}, "standard_errors": {}, "definitions": {"valence_offset_eV": "The film's valence edge less the substrate's.", "conduction_offset_eV": "The film's conduction edge less the substrate's.", "work_of_separation_J_per_m2": "The energy to part the interface into two relaxed slabs, with the film still strained.", "shortest_distance_across_A": "The shortest distance between an atom of the substrate and one of the film.", "interface_dipole_eV": "How far joining raises the film's levels against the substrate's, from where a common vacuum level puts them."}, "search": ["the learned potential PET-MAD, with D3's dispersion, relaxed 32 placings, and has a work of separation of 0.54 J/m² for this one", "BaGeF₆ ends, before relaxing and in one cell of its face, in F, F₂ at 0.7 Å, BaGe at 1.4 Å, F₃ at 2.1 Å (the cut goes through a plane of F₃, and leaves it partly filled, with F)", "SrMoO₄ ends, before relaxing and in one cell of its face, in O, O₂ at 1.0 Å, Sr₂Mo₂O at 1.7 Å, O at 2.0 Å (the cut goes through a plane of O₂, and leaves it partly filled, with O)"], "other_endings": [], "bonding": "shortest distance across 2.52 Å (O–F, the film's atom first); contacts within 1.17 times their covalent radii and 0.7 Å of both atoms' shortest: Sr–F 5.8 per nm² at 2.64–2.86 Å, O–Ba 3.9 per nm² at 2.96–3.04 Å", "structure": {"cell_A": [[7.058, 0.0, 0.0], [0.0, 7.271, 0.0], [0.0, 0.0, 53.76]], "symbols": "F F F Ba Ge F F F F F F Ba Ge F F F F F F Ba Ge F F F F F F Ba Ge F F F F F F Ba Ge F F F F F F Ba Ge F F F F F F Ba Ge F F F F F F Ba Ge F F F F F F Ba Ge F F F O O O O Sr Sr Mo Mo O O O O O O O O Sr Sr Mo Mo O O O O O O O O Sr Sr Mo Mo O O O O O O O O Sr Sr Mo Mo O O O O O O O O Sr Sr Mo Mo O O O O O O O O Sr Sr Mo Mo O O O O", "substrate_atoms": 72, "positions_from_the_learned_potential_A": [[4.66, 7.27, 7.05], [6.94, 1.23, 7.73], [6.95, 6.05, 7.72], [2.26, 0.0, 8.59], [5.84, 0.0, 8.39], [0.05, 3.64, 9.2], [4.77, 5.99, 9.16], [4.76, 1.27, 9.17], [2.27, 4.87, 9.76], [2.27, 2.41, 9.75], [6.87, 0.0, 9.91], [4.77, 3.64, 10.59], [1.19, 3.64, 10.54], [2.44, 0.0, 11.28], [0.18, 2.38, 11.34], [0.18, 4.9, 11.35], [4.59, 1.24, 11.99], [4.6, 6.03, 11.98], [2.34, 3.64, 11.93], [7.04, 0.0, 12.67], [3.52, 7.27, 12.72], [4.8, 3.64, 13.37], [2.45, 6.02, 13.44], [2.45, 1.25, 13.44], [6.96, 4.89, 14.09], [6.96, 2.38, 14.09], [4.61, 0.0, 14.16], [2.35, 3.64, 14.81], [5.88, 3.64, 14.81], [0.1, 0.0, 15.47], [4.8, 2.38, 15.54], [4.8, 4.89, 15.54], [2.26, 1.25, 16.19], [2.26, 6.02, 16.19], [6.96, 3.64, 16.26], [4.71, 0.0, 16.91], [1.18, 0.0, 16.91], [2.45, 3.64, 17.56], [0.1, 6.02, 17.64], [0.1, 1.25, 17.64], [4.61, 4.89, 18.29], [4.61, 2.38, 18.29], [2.26, 0.0, 18.36], [0.0, 3.64, 19.01], [3.53, 3.64, 19.01], [4.8, 0.0, 19.66], [2.45, 2.38, 19.74], [2.45, 4.89, 19.74], [6.96, 1.25, 20.39], [6.96, 6.02, 20.39], [4.61, 3.64, 20.46], [2.35, 7.27, 21.08], [5.89, 7.27, 21.1], [0.05, 3.7, 21.9], [4.83, 6.03, 21.87], [4.8, 1.24, 21.82], [2.28, 4.87, 22.46], [2.16, 2.35, 22.53], [6.97, 0.04, 22.55], [4.67, 3.54, 23.21], [1.2, 3.7, 23.29], [2.49, 7.14, 23.88], [0.07, 2.49, 24.07], [0.19, 4.98, 24.07], [4.69, 0.97, 24.58], [4.57, 5.74, 24.71], [2.34, 3.64, 24.64], [0.08, 0.21, 25.26], [3.56, 7.06, 25.33], [2.34, 6.02, 26.14], [2.64, 1.13, 26.08], [4.62, 6.96, 26.84], [6.29, 6.81, 46.71], [3.11, 6.74, 45.92], [0.99, 4.86, 45.66], [3.63, 3.92, 45.39], [6.07, 3.66, 44.9], [2.69, 1.67, 44.91], [6.11, 7.22, 45.07], [2.57, 5.32, 45.05], [5.11, 1.43, 44.98], [0.64, 0.4, 44.37], [5.41, 5.85, 44.14], [1.15, 3.15, 43.48], [2.54, 5.7, 43.29], [5.24, 3.2, 42.59], [3.07, 1.39, 42.43], [5.69, 0.43, 41.94], [1.11, 7.25, 41.78], [4.61, 5.46, 41.74], [1.14, 3.62, 41.77], [4.63, 1.81, 41.69], [0.08, 5.02, 41.57], [2.72, 3.96, 41.04], [0.47, 2.26, 40.87], [3.2, 6.93, 40.23], [4.59, 2.18, 39.96], [0.26, 6.84, 39.32], [5.07, 5.11, 39.15], [0.66, 4.08, 38.68], [3.16, 3.64, 38.45], [6.69, 1.83, 38.45], [3.19, 7.27, 38.48], [6.66, 5.47, 38.43], [2.13, 1.38, 38.23], [4.77, 0.35, 37.75], [2.52, 5.9, 37.59], [5.26, 3.29, 36.95], [6.65, 5.81, 36.68], [2.32, 3.2, 36.04], [0.07, 1.48, 35.87], [2.72, 0.45, 35.41], [5.22, 0.0, 35.18], [1.69, 5.46, 35.17], [5.24, 3.63, 35.2], [1.66, 1.83, 35.15], [4.18, 5.02, 34.95], [6.83, 3.99, 34.48], [4.58, 2.26, 34.31], [0.26, 6.93, 33.67], [1.65, 2.18, 33.4], [4.34, 6.91, 32.8], [2.11, 5.2, 32.63], [4.76, 4.14, 32.13], [0.22, 3.69, 31.9], [3.77, 1.88, 31.81], [0.25, 0.06, 31.94], [3.7, 5.53, 31.9], [6.25, 1.44, 31.7], [1.79, 0.46, 31.16], [6.62, 5.97, 31.05], [2.33, 3.44, 30.48], [3.7, 5.99, 30.19], [6.44, 3.28, 29.52], [4.32, 1.45, 29.18], [6.86, 0.43, 28.42], [2.3, 0.18, 28.57], [5.73, 5.51, 28.74], [2.21, 3.84, 28.73], [5.88, 1.94, 28.47], [1.16, 5.26, 28.49], [3.78, 4.18, 28.06], [1.5, 2.46, 27.92], [5.74, 2.46, 26.83]], "relaxed_positions_A": [[4.66, 7.27, 7.05], [6.94, 1.23, 7.73], [6.95, 6.05, 7.72], [2.26, 0.0, 8.59], [5.84, 0.0, 8.39], [0.05, 3.64, 9.2], [4.77, 5.99, 9.16], [4.76, 1.27, 9.17], [2.27, 4.87, 9.76], [2.27, 2.41, 9.75], [6.87, 0.0, 9.91], [4.77, 3.64, 10.59], [1.19, 3.64, 10.54], [2.44, 0.0, 11.28], [0.18, 2.38, 11.34], [0.18, 4.9, 11.35], [4.59, 1.24, 11.99], [4.6, 6.03, 11.98], [2.34, 3.64, 11.93], [7.04, 0.0, 12.67], [3.52, 7.27, 12.72], [4.8, 3.64, 13.37], [2.45, 6.02, 13.44], [2.45, 1.25, 13.44], [6.96, 4.89, 14.09], [6.96, 2.38, 14.09], [4.61, 0.0, 14.16], [2.35, 3.64, 14.81], [5.88, 3.64, 14.81], [0.1, 0.0, 15.47], [4.8, 2.38, 15.54], [4.8, 4.89, 15.54], [2.26, 1.25, 16.19], [2.26, 6.02, 16.19], [6.96, 3.64, 16.26], [4.71, 0.0, 16.91], [1.18, 0.0, 16.91], [2.45, 3.64, 17.56], [0.1, 6.02, 17.64], [0.1, 1.25, 17.64], [4.61, 4.89, 18.29], [4.61, 2.38, 18.29], [2.26, 0.0, 18.36], [0.0, 3.64, 19.01], [3.53, 3.64, 19.01], [4.8, 0.0, 19.66], [2.45, 2.38, 19.74], [2.45, 4.89, 19.74], [6.96, 1.25, 20.39], [6.96, 6.02, 20.39], [4.61, 3.64, 20.46], [2.35, 7.27, 21.11], [5.88, 7.27, 21.11], [0.05, 3.71, 21.87], [4.82, 6.02, 21.85], [4.79, 1.25, 21.81], [2.27, 4.89, 22.46], [2.15, 2.38, 22.49], [6.96, 0.03, 22.56], [4.67, 3.54, 23.23], [1.19, 3.71, 23.27], [2.48, 7.19, 23.85], [0.07, 2.48, 24.03], [0.18, 4.97, 24.06], [4.7, 0.98, 24.53], [4.55, 5.75, 24.63], [2.33, 3.63, 24.62], [0.09, 0.26, 25.32], [3.56, 7.08, 25.28], [2.35, 6.03, 26.08], [2.67, 1.14, 26.05], [4.64, 6.95, 26.77], [6.29, 6.8, 46.65], [3.11, 6.73, 45.86], [0.99, 4.85, 45.6], [3.63, 3.91, 45.34], [6.07, 3.66, 44.85], [2.69, 1.67, 44.86], [6.11, 7.21, 45.01], [2.57, 5.32, 45.0], [5.11, 1.43, 44.92], [0.64, 0.4, 44.32], [5.41, 5.85, 44.09], [1.15, 3.14, 43.42], [2.54, 5.69, 43.24], [5.24, 3.19, 42.53], [3.07, 1.39, 42.38], [5.69, 0.42, 41.89], [1.11, 7.24, 41.72], [4.61, 5.46, 41.69], [1.14, 3.61, 41.71], [4.63, 1.8, 41.64], [0.08, 5.01, 41.52], [2.72, 3.95, 40.98], [0.47, 2.26, 40.81], [3.2, 6.92, 40.17], [4.59, 2.17, 39.9], [0.26, 6.83, 39.26], [5.07, 5.11, 39.09], [0.66, 4.08, 38.63], [3.16, 3.63, 38.4], [6.69, 1.82, 38.4], [3.19, 7.26, 38.42], [6.66, 5.46, 38.37], [2.13, 1.38, 38.17], [4.78, 0.35, 37.7], [2.52, 5.89, 37.54], [5.26, 3.28, 36.9], [6.65, 5.81, 36.63], [2.32, 3.2, 35.99], [0.07, 1.47, 35.82], [2.72, 0.44, 35.35], [5.22, -0.0, 35.12], [1.69, 5.46, 35.12], [5.25, 3.63, 35.15], [1.66, 1.83, 35.1], [4.18, 5.01, 34.9], [6.83, 3.98, 34.42], [4.58, 2.26, 34.26], [0.26, 6.92, 33.62], [1.65, 2.17, 33.35], [4.36, 6.9, 32.74], [2.11, 5.19, 32.57], [4.76, 4.13, 32.06], [0.23, 3.68, 31.86], [3.77, 1.88, 31.79], [0.26, 0.05, 31.89], [3.7, 5.53, 31.85], [6.25, 1.43, 31.63], [1.8, 0.45, 31.11], [6.64, 5.96, 30.99], [2.34, 3.43, 30.41], [3.7, 5.98, 30.13], [6.44, 3.27, 29.46], [4.33, 1.44, 29.12], [6.87, 0.42, 28.35], [2.3, 0.17, 28.56], [5.73, 5.51, 28.7], [2.21, 3.83, 28.66], [5.89, 1.94, 28.42], [1.17, 5.25, 28.42], [3.79, 4.16, 27.99], [1.5, 2.45, 27.86], [5.76, 2.44, 26.76]], "largest_force_eV_per_A": 0.071}, "notes_on_the_results": {"warnings": ["BaGeF₆'s bare levels, and so the dipole, are those of its partly filled plane, and may be far from a real surface's. So may the line-up, where the crystals hardly bond.", "In the slab of SrMoO₄, the elements' potentials have shifted from the bulk's by amounts that differ by 0.26 eV, and their mean places its edges.", "SrMoO₄'s bare levels, and so the dipole, are those of its partly filled plane, and may be far from a real surface's. So may the line-up, where the crystals hardly bond."]}, "run_times": ["structure search with the learned potential PET-MAD and D3 (144 atoms): 615 s on 16 vCPUs (AMD EPYC).", "r²SCAN+rVV10 potentials and edges of a bulk crystal in our DFT code, 2 runs (8 to 12 atoms): 5 to 10 s each on 16 vCPUs (AMD EPYC, Intel Xeon).", "HSE06 band edges of a bulk crystal in our DFT code, 2 runs (8 to 12 atoms): 10 to 11 s each on 16 vCPUs (AMD EPYC, Intel Xeon).", "r²SCAN+rVV10 relaxation of a slab in our DFT code, 3 runs (72 to 144 atoms): 32 to 264 s each on 16 vCPUs (Intel Xeon).", "r²SCAN+rVV10 single point of a slab in our DFT code, 3 runs (72 to 144 atoms): 39 to 290 s each on 16 vCPUs (AMD EPYC, Intel Xeon)."]}